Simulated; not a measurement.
{"formula": "K2ThW3O12", "space_group": "R-3m", "property": "effective masses", "method": {"name": "r²SCAN without spin–orbit coupling or phonons, as the bare bands' conductivity masses, averaged over each edge's carriers at 300 K", "program": "The DFT code and BoltzTraP2 26.3.1", "known_error": "We have no test on the bands of thorium, whose masses depend strongly on the functional."}, "notes": ["A carrier's mass is the harmonic mean over directions.", "The distance to the next band is the least at one k-point, among the states within 0.1 eV of the edge.", "Values are capped at 50 mₑ. A heavier mass is only rough, and the interpolation's noise can make it far too light.", "In reality an actinide's 5f bands are much changed by spin–orbit coupling and by correlation, which are left out, so the figures for any edge that is made of them are only a rough guide.", "Coordinates of k are in the reciprocal axes of the conventional cell.", "The remaining notes are on the crystal's structure and ground state.", "The gap in r²SCAN is typically 20 to 30% too narrow, by our tests.", "With spin–orbit coupling a gap in r²SCAN is usually too narrow, so it needn't be nearer the real one than the gap without."], "values": {"electron_mass_mₑ": 1.5, "electron_masses_by_direction_mₑ": {"in the ab plane": 1.0, "along c": "over 50"}, "electron_density_of_states_mass_mₑ": 7.4, "effective_density_of_conduction_states_at_300_K_per_cm3": 5.1e+20, "conduction_bottom_at": "near k = (0.33, 0.33, 0)", "distance_to_the_next_conduction_band_eV": 0.0, "hole_mass_mₑ": 2.2, "hole_masses_by_direction_mₑ": {"in the ab plane": 3.3, "along c": 1.3}, "hole_density_of_states_mass_mₑ": 6.8, "effective_density_of_valence_states_at_300_K_per_cm3": 4.5e+20, "valence_top_at": "zone-boundary point k = (0, 0.5, 1)", "distance_to_the_next_valence_band_eV": 0.01}, "structure": {"cell": {"a": 7.412, "c": 18.886}, "sites": [["K", "6c", 0, 0, 0.3428], ["Th", "3a", 0, 0, 0], ["W", "9d", 0.5, 0, 0.5], ["O", "18h", 0.1199, 0.8801, 0.175], ["O", "18h", 0.1502, 0.8498, 0.9328]], "relaxed_in": "r²SCAN", "starting_structure": "a guess, made by putting other elements into a known structure and scaling its cell"}, "ground_state": {"method": "r²SCAN", "program": "dft", "energy_above_hull_meV_per_atom": 93, "magnetic_order": "none"}, "notes_on_the_results": {"notes": ["Electrons, whose edge lies at a point near k = (0.33, 0.33, 0): 1.02 mₑ in the ab plane and 3000 along c, with a harmonic mean of 1.53. Their density-of-states mass, with all bands and valleys, is 7.43 mₑ. At the edge's own wavevector, the next band lies 0.61 eV higher. Among the states within 0.1 eV of the edge, that vertical distance falls to zero."]}, "run_times": {"this_property": ["r²SCAN single point with band energies, 2 runs (18 atoms, 3×3×3 k-mesh): 13 s (bands at 32 k-points) and 15 s (bands at 1 k-point) on 4 vCPUs (Intel Xeon).", "r²SCAN single point with band energies, 4 runs (18 atoms, 3×3×3 k-mesh): from 13 s (bands at 197 k-points) to 46 s (bands at 320 k-points) on 16 vCPUs (Intel Xeon), summing to 98 s.", "BoltzTraP2, band interpolation and Boltzmann transport (18 atoms, 8 bands, 447 irreducible k-points): 8 s on 4 vCPUs (AMD EPYC).", "Together these used 29 vCPU-minutes."]}}